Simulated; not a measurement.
{"title": "Diffusion of Ti through MoP, as an interstitial", "series": ["Guests in MoP, between the sites", "Ti in conducting borides, oxides and phosphides, between the sites"], "method": "Plane-wave PAW DFT in our DFT code, in a neutral periodic cell of the ideal crystal, of fixed size, at 0 K, with no zero-point energy or spin–orbit coupling. The learned potential PET-OMat-S 1.0 proposed starting structures, and gives none of the values. r²SCAN relaxed them with quicker settings: a 2×2×2 k-mesh, a smearing of 0.2 eV, coarser grids, larger cores for a host's late metals, and plane waves that fade out around 390 eV. r²SCAN's energies are single points at those structures, on a 5×5×5 mesh (interpolated from a coarser one) with that cutoff at 450 eV and a search for lower electronic and magnetic states, and are extrapolated from a smearing of 0.1 eV to none. PBEsol, RPBE and optB86b-vdW gave single points on the coarse mesh, with spin only where r²SCAN has moments and with those structures stretched to each one's own lattice, and take r²SCAN's correction for the mesh. HSE06 did likewise at r²SCAN's lattice, for r²SCAN's lowest form and highest saddle alone, though a hybrid on so coarse a mesh is unreliable in a conductor.", "search": "The potential found 10 forms and tried 52 paths between them. r²SCAN then made 20 relaxations, screened the saddles that could matter by single points, and made 18 climbing-image elastic bands, from bent starts. No saddle's vibrations were calculated. The search lets the guest push out a host atom that stays near, but adds no other defect to the ideal crystal. This is diffusion through the perfect lattice, while in a real film grain boundaries are often much faster.", "definitions": "The migration barrier is the highest saddle of the lowest path found on which the guest can travel without end, over the defect's lowest form. The highest saddle over the guest's own element is the solution energy plus the barrier. The guest comes from hexagonal close-packed Ti. A relaxation volume is by how much the defect would swell the crystal at a fixed shape (which the bulk modulus also assumes), and directions are on the conventional cell's three axes.", "known_errors": "Interstitials' barriers in compounds haven't been checked against measurements. In tests, a final mesh 1.6 times as dense moved 9 barriers by 0.01 eV on average (0.4% of their size, and 0.03 eV at most), and 21 vacancies' formation energies by 0.03 eV on average (1.4% of their size, and 0.13 eV at most). Cells of twice the size moved 14 barriers by 0.09 eV on average (3.0% of their size, and 0.39 eV at most), and 12 vacancies' formation energies by 0.07 eV on average (2.3% of their size, and 0.29 eV at most). VASP in our DFT code's place moved 7 barriers by 0.01 eV on average (0.3% of their size, and 0.02 eV at most), and 4 vacancies' formation energies by 0.01 eV on average (0.3% of their size, and 0.02 eV at most). The search can miss a lower path or form. Of 53 routes that a test searched again, twice as hard and with other potentials, 4 ended with a saddle or a resting form over 0.1 eV lower, and 2 with one that much higher, by up to 23% of the barrier. ", "host": {"name": "MoP", "structure": "WC type", "space_group": "P-6m2 (187)", "r²SCAN lattice constants, Å": [3.236, 3.236, 3.181], "r²SCAN bulk modulus, GPa": 233, "supercell": "128 sites, at least 12.73 Å from their images", "formation energy, eV per atom": {"r²SCAN": -0.71, "PBEsol": -0.76, "RPBE": -0.63, "optB86b-vdW": -0.69}, "r²SCAN mean Bader charges, e": {"Mo": 0.81, "P": -0.81}, "r²SCAN chemical potentials, in eV from the pure elements'": {"Mo-rich": {"Mo": 0.0, "P": -1.41}, "P-rich": {"Mo": -1.41, "P": 0.0}}}, "values": {"migration barrier, eV": {"r²SCAN": 0.69, "PBEsol": 0.73, "RPBE": 0.64, "optB86b-vdW": 0.7, "HSE06": 0.69}, "solution energy, eV": {"r²SCAN": 5.58, "PBEsol": 5.54, "RPBE": 5.46, "optB86b-vdW": 5.51}, "highest saddle over the guest's own element, eV": {"r²SCAN": 6.27, "PBEsol": 6.27, "RPBE": 6.1, "optB86b-vdW": 6.21}, "directions": "That barrier is for travel within the (0 0 1) plane or any equivalent.", "migration barrier in all three dimensions, eV": {"r²SCAN": 0.74, "PBEsol": 0.89, "RPBE": 0.67, "optB86b-vdW": 0.7}, "agreement": "r²SCAN, PBEsol, RPBE and optB86b-vdW put the migration barrier from 0.64 to 0.73 eV, a spread of 13% of r²SCAN's value."}, "rates": {"about": "Each is log₁₀ of a rate in s⁻¹, as ν exp(−E/kT) with that functional's energy. ν is 7.1 THz, the frequency in a sine-shaped well of the limiting hop's r²SCAN height, length and mass. That leaves out the entropy and the number of equivalent hops, which can add two or more decades, and an error of 0.1 eV is 0.75 decades at 400 °C.", "one interstitial's passages over the highest saddle": {"100 °C": {"r²SCAN": 3.5, "PBEsol": 3.0, "RPBE": 4.2, "optB86b-vdW": 3.4}, "400 °C": {"r²SCAN": 7.7, "PBEsol": 7.4, "RPBE": 8.0, "optB86b-vdW": 7.6}, "800 °C": {"r²SCAN": 9.6, "PBEsol": 9.4, "RPBE": 9.8, "optB86b-vdW": 9.6}}}, "the lowest form, in r²SCAN": {"form": "The guest lies off the sites, 0.98 Å from the nearest. Empty or shared site: P (1.0 Å from the guest). An atom of P (2.3 Å from the guest) lies off the sites, 2.23 Å from an atom of P.", "guest's nearest atoms' distances, Å": {"P": [2.32, 2.48, 2.56], "Mo": [2.44, 2.44, 2.53, 2.54]}, "guest's Bader charge, e": 1.13, "guest's Bader volume, Å³": 9.4, "guest's moment, μB": 0.0, "relaxation volume, Å³": 17.1, "atoms around the guest (x y z from it, Å)": "P -1.51 -1.77 0.00; Mo 1.77 -0.01 1.68; Mo 1.76 -0.02 -1.69; P 1.65 1.84 -0.01; Mo -1.93 0.01 1.64; Mo -1.92 0.01 -1.65; P -1.75 1.87 -0.01; Mo -0.05 2.71 1.58; Mo -0.05 2.71 -1.59; P -0.05 -0.93 3.10; P -0.05 -0.93 -3.11; Mo -0.06 -2.86 1.58; Mo -0.06 -2.85 -1.59; P 3.21 -1.00 -0.01"}, "the highest saddle, in r²SCAN": {"on a hop in which": "an atom of P moves 1.51 Å", "that atom's nearest atoms' distances, Å": {"Ti": [2.15], "Mo": [2.3, 2.3, 2.46, 2.47], "P": [2.53, 2.63]}, "guest's nearest atoms' distances, Å": {"P": [2.15, 2.3, 2.4], "Mo": [2.42, 2.42, 2.58, 2.58]}, "guest's Bader charge, e": 1.01, "guest's Bader volume, Å³": 8.9, "guest's moment, μB": 0.0, "relaxation volume, Å³": 21.0, "atoms around the guest (x y z from it, Å)": "P -0.94 -1.93 -0.01; P 1.66 1.60 0.00; P -1.86 1.53 -0.01; Mo 1.70 -0.38 1.68; Mo 1.69 -0.38 -1.68; Mo -1.95 -0.40 1.64; Mo -1.94 -0.40 -1.65; Mo -0.12 2.37 1.58; Mo -0.12 2.37 -1.59; P -0.10 -1.36 3.11; P -0.10 -1.36 -3.12; P 3.13 -1.39 -0.01"}, "path": {"about": "Energies here are r²SCAN's with the quicker settings, over form A, which is the lowest with the final ones. These hops can be repeated without end, and each round advances the guest by 3.24 Å along [0 1 0] on average.", "forms": {"A": {"energy, eV": 0.0, "form": "The guest lies off the sites, 0.98 Å from the nearest. Empty or shared site: P (1.0 Å from the guest). An atom of P (2.3 Å from the guest) lies off the sites, 2.23 Å from an atom of P."}, "B": {"energy, eV": 0.33, "form": "The guest lies off the sites, 1.87 Å from the nearest."}}, "hops": [{"from": "A", "to": "B", "in which": "an atom of P moves 1.51 Å", "top, eV": 0.74}, {"from": "B", "to": "A", "in which": "an atom of P moves 1.51 Å", "top, eV": 0.74}, {"from": "A", "to": "A", "in which": "the guest moves 1.64 Å", "top, eV": 0.71}]}, "run_times": ["r²SCAN relaxation of the perfect supercell, in our DFT code (128 atoms): 72 s on 16 vCPUs (AMD EPYC).", "r²SCAN single points at the full cutoff, on the fine mesh with a search for lower electronic states, and on the coarse mesh, in our DFT code (128 atoms): 1,116 s on 16 vCPUs (Intel Xeon).", "single points in PBEsol, RPBE, optB86b-vdW, in our DFT code (128 atoms): 131 s on 8 vCPUs (AMD EPYC).", "relaxations of a reference crystal or molecule in each functional, in our DFT code, 8 runs (1 to 8 atoms): 5 to 62 s each on 8 vCPUs (AMD EPYC).", "a search for forms and paths with the learned potential PET-OMat-S 1.0, which only proposes structures (129 atoms): 569 s on 8 vCPUs (AMD EPYC).", "a stretch of the search for the lowest path, which is many r²SCAN relaxations and elastic bands, in our DFT code (129 atoms): 533 s on one H100.", "r²SCAN single points at the full cutoff, on the fine mesh with a search for lower electronic states, and on the coarse mesh, in our DFT code, 5 runs (129 atoms): 35 to 48 s each on one H100.", "single points in PBEsol, RPBE, optB86b-vdW, in our DFT code (129 atoms): 44 s on one H100.", "single points in HSE06, in our DFT code (129 atoms): 70 s on one H100."]}